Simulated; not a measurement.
{"series": "Paramagnetic P on a site of O, at the charge +1, with S = 1", "what_changes": "the host or the site, and with them perhaps the atom that holds the spin", "about": "These values are gathered from the members' own records, and the series may have further members that aren't given here. A pair of members is compared in the methods that have both. The methods disagree on it if two put it in opposite orders, each by more than any stated margin, and it's otherwise too close to tell if one is within that margin. Signs are counted likewise. A percentage is null where the mean size is within the margin. Agreement between methods doesn't show that they're right.", "quantities": [{"quantity": "the isotropic hyperfine coupling of ³¹P, in MHz", "methods_and_checks": ["These are calculated by DFT in VASP, in HSE06, a dielectric-dependent PBE0, r²SCAN and PBEsol, all at HSE06's static structure, with no spin–orbit coupling. Even in the hybrids, a small isotropic part can be off by tens of per cent or more for that reason, as each record's tests on radicals show. Each cell has one k-point. For the same spin density a coupling goes as 1/S. Against measured couplings, HSE06's median error in size was 7% for nuclei other than transition-metal guests' own, which passed our check, and 39% for those, which missed it: d³ and d⁵ ions were too small, and the d⁷ and d⁸ ions of Co, Ni and Cu too large."], "members": [{"member": "P_O(+1) in rock-salt MgO", "HSE06": -4.33, "DD-PBE0": -12.9, "r²SCAN": 67.8}, {"member": "P_O(+1) in α-quartz SiO₂", "note": "another state is close", "HSE06": 463.0, "DD-PBE0": 523.0, "r²SCAN": 580.0, "PBEsol": 417.0}]}, {"quantity": "the net spin in the space that is nearer to the guest than to any other atom, in electrons", "methods_and_checks": ["These are calculated by DFT in VASP, in HSE06, a dielectric-dependent PBE0, r²SCAN and PBEsol, all at HSE06's static structure, with no spin–orbit coupling. Even in the hybrids, a small isotropic part can be off by tens of per cent or more for that reason, as each record's tests on radicals show. Each cell has one k-point. For the same spin density a coupling goes as 1/S. Against measured couplings, HSE06's median error in size was 7% for nuclei other than transition-metal guests' own, which passed our check, and 39% for those, which missed it: d³ and d⁵ ions were too small, and the d⁷ and d⁸ ions of Co, Ni and Cu too large."], "members": [{"member": "P_O(+1) in rock-salt MgO", "HSE06": 1.168, "DD-PBE0": 1.2, "r²SCAN": 1.127, "PBEsol": 1.044}, {"member": "P_O(+1) in α-quartz SiO₂", "note": "another state is close", "HSE06": 1.549, "DD-PBE0": 1.582, "r²SCAN": 1.53, "PBEsol": 1.456}], "agreement": {"margin": 0.02, "all methods": {"on_each_member's_sign": {"agree": 2, "disagree": 0}, "on_each_pair's_order": {"agree": 1, "disagree": 0}}, "DD-PBE0 against HSE06": {"on_each_member's_sign": {"agree": 2, "disagree": 0}, "on_each_pair's_order": {"agree": 1, "disagree": 0}, "mean_difference": 0.0325, "mean_absolute_difference_as_percent_of_the_mean_size": 2.4, "mean_absolute_difference_in_changes_between_members_as_percent_of_their_mean_size": 0.3}, "r²SCAN against HSE06": {"on_each_member's_sign": {"agree": 2, "disagree": 0}, "on_each_pair's_order": {"agree": 1, "disagree": 0}, "mean_difference": -0.03, "mean_absolute_difference_as_percent_of_the_mean_size": 2.2, "mean_absolute_difference_in_changes_between_members_as_percent_of_their_mean_size": 5.8}, "PBEsol against HSE06": {"on_each_member's_sign": {"agree": 2, "disagree": 0}, "on_each_pair's_order": {"agree": 1, "disagree": 0}, "mean_difference": -0.108, "mean_absolute_difference_as_percent_of_the_mean_size": 8.0, "mean_absolute_difference_in_changes_between_members_as_percent_of_their_mean_size": 8.1}}}]}